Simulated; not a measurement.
{"series": "Guests on O's site in MgZnO2 (Pmc2_1)", "what_changes": "the guest", "about": "These values are gathered from the members' own records, and the series may have further members that aren't given here. A pair of members is compared in the methods that have both. The methods disagree on it if two put it in opposite orders, each by more than any stated margin, and it's otherwise too close to tell if one is within that margin. Signs are counted likewise. A percentage is null where the mean size is within the margin. Agreement between methods doesn't show that they're right.", "quantities": [{"quantity": "the donor level, at which it stops being positive, in eV below the conduction-band bottom", "methods_and_checks": ["Each member is one guest atom in a supercell at one k-point, corrected for the cell's size, and usually by a larger cell in r²SCAN, which in narrow gaps has four. With VASP its structures were searched for in PBEsol and relaxed in r²SCAN, with rVV10 where that is named. The hybrids HSE06 and DD-RSH-CAM, in our DFT code, start mainly from those and from each other's, and r²SCAN's levels are set against HSE06's band edges, so the three aren't independent. Spin–orbit coupling is left out. Where an element has several sites, members may be on different ones. A value that isn't settled is left out, and the members' own records have further doubts. On 104 measured levels r²SCAN was 14% of the gap off on average, which passed our mark. It missed on 3d metals on a site and in Ge. On 105 measured levels HSE06 was 13% of the gap off on average, which passed our mark. It missed on 3d metals on a site, on interstitials and in Ge. On 98 measured levels DD-RSH-CAM was 16% of the gap off on average, which passed our mark. It missed on 3d metals on a site, on interstitials, in Ge, on single acceptors, on interstitial hydrogen and on 3d metals. The tests of the method as it's run here weren't blind: the calculation, and our rules for which values count, were refined after results on those cases had been seen, though nothing was fitted to them. In earlier blind tests against measurement, all three passed our mark on hydrogen and missed it on single donors, and r²SCAN passed it on 3d metals and missed it on single acceptors. A level in the gap is never negative, so the tally of signs says nothing here."], "members": [{"member": "H", "note": "A hydrogen-like model gives it in each method.", "r²SCAN": 0.08, "HSE06": 0.08, "DD-RSH-CAM": 0.08}, {"member": "B", "note": "It is (+1/−1) in DD-RSH-CAM. A hydrogen-like model gives it in r²SCAN and HSE06.", "r²SCAN": 0.08, "HSE06": 0.08, "DD-RSH-CAM": 0.15}, {"member": "C", "note": "It is (+2/0) in each method.", "r²SCAN": 1.95, "HSE06": 1.62, "DD-RSH-CAM": 2.15}, {"member": "N", "note": "It is (+3/0) in HSE06 and DD-RSH-CAM.", "r²SCAN": 2.88, "HSE06": 2.91, "DD-RSH-CAM": 3.4}, {"member": "F", "note": "A hydrogen-like model gives it in each method.", "r²SCAN": 0.08, "HSE06": 0.08, "DD-RSH-CAM": 0.08}, {"member": "Si", "note": "None is counted, though there may be one, in r²SCAN. It isn't settled in HSE06 and DD-RSH-CAM. At a charge of 0 the larger supercell gave no usable energy for its lowest state. HSE06 isn't given the part of the larger supercell's change that it has already gained."}, {"member": "P", "r²SCAN": 1.96, "HSE06": 1.75, "DD-RSH-CAM": 2.34}, {"member": "S", "note": "It is (+2/0) in HSE06 and DD-RSH-CAM.", "r²SCAN": 2.99, "HSE06": 3.17, "DD-RSH-CAM": 3.78}, {"member": "Cl", "note": "A hydrogen-like model gives it in each method.", "r²SCAN": 0.08, "HSE06": 0.08, "DD-RSH-CAM": 0.08}, {"member": "As", "r²SCAN": 1.76, "HSE06": 1.74, "DD-RSH-CAM": 2.35}, {"member": "Se", "note": "It is (+2/0) in HSE06 and DD-RSH-CAM.", "r²SCAN": 2.71, "HSE06": 2.97, "DD-RSH-CAM": 3.6}, {"member": "Br", "note": "A hydrogen-like model gives it in each method.", "r²SCAN": 0.08, "HSE06": 0.08, "DD-RSH-CAM": 0.08}], "agreement": {"margin": 0.05, "all methods": {"on_each_member's_sign": {"agree": 11, "disagree": 0}, "on_each_pair's_order": {"agree": 41, "disagree": 2, "too_close_to_tell": 12}}, "HSE06 against r²SCAN": {"on_each_member's_sign": {"agree": 11, "disagree": 0}, "on_each_pair's_order": {"agree": 41, "disagree": 2, "too_close_to_tell": 12}, "mean_difference": -0.00818, "mean_absolute_difference_as_percent_of_the_mean_size": 7.0, "mean_absolute_difference_in_changes_between_members_as_percent_of_their_mean_size": 11.9}, "DD-RSH-CAM against r²SCAN": {"on_each_member's_sign": {"agree": 11, "disagree": 0}, "on_each_pair's_order": {"agree": 41, "disagree": 2, "too_close_to_tell": 12}, "mean_difference": 0.313, "mean_absolute_difference_as_percent_of_the_mean_size": 23.5, "mean_absolute_difference_in_changes_between_members_as_percent_of_their_mean_size": 27.3}}}, {"quantity": "the acceptor level, at which it turns negative, in eV above the valence-band top", "methods_and_checks": ["Each member is one guest atom in a supercell at one k-point, corrected for the cell's size, and usually by a larger cell in r²SCAN, which in narrow gaps has four. With VASP its structures were searched for in PBEsol and relaxed in r²SCAN, with rVV10 where that is named. The hybrids HSE06 and DD-RSH-CAM, in our DFT code, start mainly from those and from each other's, and r²SCAN's levels are set against HSE06's band edges, so the three aren't independent. Spin–orbit coupling is left out. Where an element has several sites, members may be on different ones. A value that isn't settled is left out, and the members' own records have further doubts. On 104 measured levels r²SCAN was 14% of the gap off on average, which passed our mark. It missed on 3d metals on a site and in Ge. On 105 measured levels HSE06 was 13% of the gap off on average, which passed our mark. It missed on 3d metals on a site, on interstitials and in Ge. On 98 measured levels DD-RSH-CAM was 16% of the gap off on average, which passed our mark. It missed on 3d metals on a site, on interstitials, in Ge, on single acceptors, on interstitial hydrogen and on 3d metals. The tests of the method as it's run here weren't blind: the calculation, and our rules for which values count, were refined after results on those cases had been seen, though nothing was fitted to them. In earlier blind tests against measurement, all three passed our mark on hydrogen and missed it on single donors, and r²SCAN passed it on 3d metals and missed it on single acceptors. A level in the gap is never negative, so the tally of signs says nothing here."], "members": [{"member": "H", "note": "None was found in each method."}, {"member": "B", "note": "It is (+1/−1) in DD-RSH-CAM. None was found in r²SCAN and HSE06.", "DD-RSH-CAM": 5.58}, {"member": "C", "r²SCAN": 3.22, "HSE06": 3.21, "DD-RSH-CAM": 4.67}, {"member": "N", "r²SCAN": 2.42, "HSE06": 2.35, "DD-RSH-CAM": 3.88}, {"member": "F", "note": "None was found in each method."}, {"member": "Si", "note": "None is counted, though there may be one, in r²SCAN. It isn't settled in HSE06 and DD-RSH-CAM. At a charge of 0 the larger supercell gave no usable energy for its lowest state. HSE06 isn't given the part of the larger supercell's change that it has already gained."}, {"member": "P", "r²SCAN": 2.83, "HSE06": 2.75, "DD-RSH-CAM": 4.07}, {"member": "S", "note": "None was found in HSE06. None is counted, though there may be one, in r²SCAN and DD-RSH-CAM."}, {"member": "Cl", "note": "None is counted, though there may be one, in each method."}, {"member": "As", "r²SCAN": 2.98, "HSE06": 2.92, "DD-RSH-CAM": 4.22}, {"member": "Br", "note": "None is counted, though there may be one, in each method."}], "agreement": {"margin": 0.05, "all methods": {"on_each_member's_sign": {"agree": 4, "disagree": 0}, "on_each_pair's_order": {"agree": 6, "disagree": 0}}, "r²SCAN against DD-RSH-CAM": {"on_each_member's_sign": {"agree": 4, "disagree": 0}, "on_each_pair's_order": {"agree": 6, "disagree": 0}, "mean_difference": -1.35, "mean_absolute_difference_as_percent_of_the_mean_size": 32.0, "mean_absolute_difference_in_changes_between_members_as_percent_of_their_mean_size": 34.5}, "HSE06 against DD-RSH-CAM": {"on_each_member's_sign": {"agree": 4, "disagree": 0}, "on_each_pair's_order": {"agree": 6, "disagree": 0}, "mean_difference": -1.4, "mean_absolute_difference_as_percent_of_the_mean_size": 33.3, "mean_absolute_difference_in_changes_between_members_as_percent_of_their_mean_size": 32.9}}}, {"quantity": "formation energy from the elements at 0 K, with the Fermi level in mid-gap, in eV", "methods_and_checks": ["The guest comes from its element at 0 K, and any atom that it replaces returns to its own, so no compound limits their chemical potentials. The Fermi level is in the middle of HSE06's gap, and each method has its own lowest charge there. The elements have r²SCAN's structures and magnetic orders in each method, but for weak moments and moves worth under 0.05 eV, and any change that r²SCAN found in a larger supercell is added in each. Unless it's noted otherwise, the r²SCAN and rev-vdW-DF2 values are VASP's, shifted by our DFT code's difference from it on single points in r²SCAN. The HSE06 value comes from the same code and supercells as its levels, with no dispersion forces. The rev-vdW-DF2 value comes from single points in VASP on r²SCAN's structures and spins, at each charge within 0.5 eV of the lowest in r²SCAN. HSE06's and rev-vdW-DF2's formation energies haven't been checked against measurements."], "members": [{"member": "H", "r²SCAN": 3.53, "HSE06": 3.32, "rev-vdW-DF2": 3.43}, {"member": "B", "note": "The shift of VASP's values is 0.29 eV downwards.", "r²SCAN": 4.75, "HSE06": 4.36, "rev-vdW-DF2": 4.39}, {"member": "C", "note": "The charge in mid-gap is 0 in r²SCAN, +2 in HSE06, +2 in rev-vdW-DF2.", "r²SCAN": 8.32, "HSE06": 7.87, "rev-vdW-DF2": 7.98}, {"member": "N", "r²SCAN": 5.31, "HSE06": 5.46, "rev-vdW-DF2": 5.34}, {"member": "F", "r²SCAN": -1.42, "HSE06": -1.48, "rev-vdW-DF2": -1.29}, {"member": "Si", "note": "The shift of VASP's values is 0.36 eV downwards. At a charge of 0 the larger supercell gave no usable energy for its lowest state. HSE06 isn't given the part of the larger supercell's change that it has already gained.", "r²SCAN": 3.49, "rev-vdW-DF2": 3.32}, {"member": "P", "note": "The charge in mid-gap is 0 in r²SCAN, +1 in HSE06, +1 in rev-vdW-DF2.", "r²SCAN": 6.23, "HSE06": 6.13, "rev-vdW-DF2": 6.21}, {"member": "S", "r²SCAN": 2.71, "HSE06": 2.66, "rev-vdW-DF2": 2.92}, {"member": "Cl", "r²SCAN": 1.1, "HSE06": 1.16, "rev-vdW-DF2": 1.24}, {"member": "As", "r²SCAN": 6.39, "rev-vdW-DF2": 6.43}, {"member": "Se", "r²SCAN": 3.54, "HSE06": 3.49, "rev-vdW-DF2": 3.85}, {"member": "Br", "r²SCAN": 2.2, "HSE06": 2.14, "rev-vdW-DF2": 2.45}], "agreement": {"margin": 0.1, "all methods": {"on_each_member's_sign": {"agree": 12, "disagree": 0}, "on_each_pair's_order": {"agree": 63, "disagree": 0, "too_close_to_tell": 3}}, "rev-vdW-DF2 against r²SCAN": {"on_each_member's_sign": {"agree": 12, "disagree": 0}, "on_each_pair's_order": {"agree": 63, "disagree": 0, "too_close_to_tell": 3}, "mean_difference": 0.01, "mean_absolute_difference_as_percent_of_the_mean_size": 4.3, "mean_absolute_difference_in_changes_between_members_as_percent_of_their_mean_size": 8.5}, "HSE06 against r²SCAN": {"on_each_member's_sign": {"agree": 10, "disagree": 0}, "on_each_pair's_order": {"agree": 44, "disagree": 0, "too_close_to_tell": 1}, "mean_difference": -0.116, "mean_absolute_difference_as_percent_of_the_mean_size": 4.0, "mean_absolute_difference_in_changes_between_members_as_percent_of_their_mean_size": 6.5}}}, {"quantity": "its charge with the Fermi level in mid-gap", "methods_and_checks": ["Each member is one guest atom in a supercell at one k-point, corrected for the cell's size, and usually by a larger cell in r²SCAN, which in narrow gaps has four. With VASP its structures were searched for in PBEsol and relaxed in r²SCAN, with rVV10 where that is named. The hybrids HSE06 and DD-RSH-CAM, in our DFT code, start mainly from those and from each other's, and r²SCAN's levels are set against HSE06's band edges, so the three aren't independent. Spin–orbit coupling is left out. Where an element has several sites, members may be on different ones. A value that isn't settled is left out, and the members' own records have further doubts. On 104 measured levels r²SCAN was 14% of the gap off on average, which passed our mark. It missed on 3d metals on a site and in Ge. On 105 measured levels HSE06 was 13% of the gap off on average, which passed our mark. It missed on 3d metals on a site, on interstitials and in Ge. On 98 measured levels DD-RSH-CAM was 16% of the gap off on average, which passed our mark. It missed on 3d metals on a site, on interstitials, in Ge, on single acceptors, on interstitial hydrogen and on 3d metals. The tests of the method as it's run here weren't blind: the calculation, and our rules for which values count, were refined after results on those cases had been seen, though nothing was fitted to them. In earlier blind tests against measurement, all three passed our mark on hydrogen and missed it on single donors, and r²SCAN passed it on 3d metals and missed it on single acceptors. In the tallies, a charge of 0 or two equal charges count as too close to tell."], "members": [{"member": "H", "r²SCAN": 1.0, "HSE06": 1.0, "DD-RSH-CAM": 1.0}, {"member": "B", "r²SCAN": 3.0, "HSE06": 3.0, "DD-RSH-CAM": 5.0}, {"member": "C", "r²SCAN": 0.0, "HSE06": 2.0, "DD-RSH-CAM": 4.0}, {"member": "N", "r²SCAN": 0.0, "HSE06": 0.0, "DD-RSH-CAM": 0.0}, {"member": "F", "r²SCAN": 1.0, "HSE06": 1.0, "DD-RSH-CAM": 1.0}, {"member": "Si", "note": "At a charge of 0 the larger supercell gave no usable energy for its lowest state. HSE06 isn't given the part of the larger supercell's change that it has already gained.", "r²SCAN": 4.0, "DD-RSH-CAM": 4.0}, {"member": "P", "r²SCAN": 0.0, "HSE06": 1.0, "DD-RSH-CAM": 5.0}, {"member": "S", "r²SCAN": 0.0, "HSE06": 0.0, "DD-RSH-CAM": 0.0}, {"member": "Cl", "r²SCAN": 1.0, "HSE06": 1.0, "DD-RSH-CAM": 1.0}, {"member": "As", "r²SCAN": 1.0}, {"member": "Se", "r²SCAN": 0.0, "HSE06": 0.0}, {"member": "Br", "r²SCAN": 1.0, "HSE06": 1.0, "DD-RSH-CAM": 1.0}], "agreement": {"all methods": {"on_each_member's_sign": {"agree": 6, "disagree": 0, "too_close_to_tell": 5}, "on_each_pair's_order": {"agree": 26, "disagree": 11, "too_close_to_tell": 17}}, "HSE06 against r²SCAN": {"on_each_member's_sign": {"agree": 5, "disagree": 0, "too_close_to_tell": 5}, "on_each_pair's_order": {"agree": 21, "disagree": 4, "too_close_to_tell": 20}, "mean_difference": 0.3, "mean_absolute_difference_as_percent_of_the_mean_size": 42.9, "mean_absolute_difference_in_changes_between_members_as_percent_of_their_mean_size": 58.1}, "DD-RSH-CAM against r²SCAN": {"on_each_member's_sign": {"agree": 6, "disagree": 0, "too_close_to_tell": 4}, "on_each_pair's_order": {"agree": 21, "disagree": 10, "too_close_to_tell": 14}, "mean_difference": 1.1, "mean_absolute_difference_as_percent_of_the_mean_size": 100.0, "mean_absolute_difference_in_changes_between_members_as_percent_of_their_mean_size": 127.7}}}, {"quantity": "the distance from the guest to its nearest atom at that charge, in Å", "methods_and_checks": ["It is VASP's, in the first supercell, after a search in PBEsol, and wasn't checked against measurement. Each functional relaxes from the last one's structure, and stops once it's predicted to gain under 8 meV more (16 in r²SCAN, after its first step), so distances may be a few hundredths of an Å off its own minimum, or still the last one's."], "members": [{"member": "H", "r²SCAN": 1.93}, {"member": "B"}, {"member": "C", "r²SCAN": 1.95}, {"member": "N", "r²SCAN": 1.95}, {"member": "F", "r²SCAN": 2.01}, {"member": "Si", "note": "At a charge of 0 the larger supercell gave no usable energy for its lowest state. HSE06 isn't given the part of the larger supercell's change that it has already gained."}, {"member": "P", "r²SCAN": 2.21}, {"member": "S", "r²SCAN": 2.23}, {"member": "Cl", "r²SCAN": 2.36}, {"member": "As", "r²SCAN": 2.38}, {"member": "Se", "r²SCAN": 2.31}, {"member": "Br", "r²SCAN": 2.44}]}]}